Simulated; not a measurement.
{"formula": "Ba2Cu3InGe4", "space_group": "P-4m2", "property": "Bader charges", "method": {"name": "r²SCAN, with Bader's analysis of the density", "program": "our DFT code", "known_error": "In our tests on over 100 crystals, our DFT code's and VASP's mean charges of an element differed by 0.01 e in the median, and by about 0.3 e at most, in perchlorates, where our DFT code's match a calculation with all the electrons."}, "notes": ["Sites are numbered by element in the order of the structure's list, and are given only where an element's atoms differ by 0.05 e or more.", "A Bader charge is not an oxidation state: in a salt it's usually smaller, and in an alloy it also counts how the atoms share the space.", "Our own script averages the atoms' charges, and gives any maximum of the density on a bond between two like atoms of a non-metal or metalloid to those atoms.", "Electrons between the atoms, as in an electride, count as an atom's unless the density has a maximum there."], "values": {"mean_charges_e": {"Ba": 1.23, "Cu": -0.18, "In": 0.26, "Ge": -0.54}, "charges_of_unlike_sites_e": {"Cu1": -0.11, "Cu2": -0.22, "Ge1": -0.34, "Ge2": -0.32, "Ge3": -0.75}, "mean_basin_volumes_Å3": {"Ba": 24.8, "Cu": 16.7, "In": 21.6, "Ge": 22.8}}, "structure": {"cell": {"a": 4.416, "c": 10.884}, "sites": [["Ba", "2g", 0, 0.5, 0.2606], ["Cu", "1a", 0, 0, 0], ["Cu", "2g", 0, 0.5, 0.6161], ["In", "1b", 0.5, 0.5, 0], ["Ge", "1c", 0.5, 0.5, 0.5], ["Ge", "1d", 0, 0, 0.5], ["Ge", "2g", 0, 0.5, 0.8545]], "relaxed_in": "r²SCAN", "starting_structure": "a guess, made by putting other elements into a known structure and scaling its cell"}, "ground_state": {"method": "r²SCAN", "program": "our DFT code", "energy_above_hull_meV_per_atom": 58, "magnetic_order": "none"}, "run_times": {"this_property": ["Our DFT code, r²SCAN single point with Bader charges (10 atoms, 384 k-points): 49 s on 4 vCPUs (AMD EPYC)."]}}